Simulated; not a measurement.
{"film": "amorphous In–Ti oxide (In:Ti = 5:1)", "defect": "an oxygen vacancy", "series": "Oxygen vacancies in amorphous In–Ti oxide (In:Ti = 5:1), from site to site", "method": "Plane-wave PAW DFT in our DFT code, at the one k-point (¼, ¼, ¼) and at the film's own fixed lattice. r²SCAN found the structures, with the middle of a smooth cutoff at 330 eV in the searches and then at 540 eV. HSE06, DD-PBE0 and HISS are single points at those structures, at 510 eV. DD-PBE0 has 1/ε∞ = 0.24 of exact exchange, by the film's calculated ε∞, and HISS is a double range-separated hybrid. An even number of electrons was relaxed without spin, and then tested for a lower magnetic state in r²SCAN, but in the hybrids' single points only at saddles with a narrow gap, and where Ti has about a fifth or more of r²SCAN's highest filled level. \"HSE06, relaxed\" is no single point, but has each structure converged again in HSE06. At each charge DFT relaxed starting structures about the site, and for a full shell that stayed there a learned potential proposed more. The lowest form at the site was taken, which needn't be the lowest in the cell. Where hops were searched, it then settled, step by step, into any lower minimum that it reaches with its electrons kept, either over less than 0.2 eV or, if that minimum is no hop away, by a way no higher than its lowest hop. Values are for the settled form unless they say otherwise. No search was made for single electrons on one or two Ti ions, which r²SCAN may not hold. A vacancy lies at that O site of the perfect film which is left over when all O are matched to those by the least movement, so it can move while trapped electrons stay on some of the same metals. An ionised one often settles at another site, and its main level then includes that move. Annealing, which wasn't done, would let an ionised one find lower sites and the glass close up further about it, and so raise its levels. Where no other start held two electrons, some moved metals or an O by 1 to 3 Å to make room for them, and how fast such a form arises is unknown. A hop moves an O or H by over 1.5 Å to another site, or changes what an H is bonded to. It keeps any trapped electrons at every minimum and saddle on its way, and in r²SCAN has a barrier back of at least 0.15 eV. Its barrier is r²SCAN's highest saddle over the start, with no zero-point energy or correction for images. Where it has several, those within 0.1 eV of that one were tested too, and some lower ones, as where its prefactor is large. Its rate adds the waiting time over any of them that lengthens the wait by a quarter or more in some method. An untested one may still be the slowest. A rate is along that one way, and counts no time in any minimum but the start. A hop's end may fall further. A single hop may be undone, so these aren't the activation energies of diffusion. Climbing-image nudged elastic bands (NEBs) ran towards the likeliest neighbouring minima. A saddle was sought at each hump, and any that converged was relaxed down both sides, until saddles, or NEBs with no hump, joined the two ends, or a few rounds had run. The lowest hops found are given, with each sort of end in turn. Rates are from harmonic transition-state theory with quantum modes and no thermal expansion, times Skodje and Truhlar's tunnelling factor for a parabolic barrier. A prefactor is one saddle's rate divided by exp(−barrier/kT), so it includes the zero-point energy, which the barrier leaves out. Every method's rate has r²SCAN's prefactor, in which any other mode within 15 cm⁻¹ of zero counts as 15. The modes are the whole cell's, at the lower cutoff. Structures and charges are r²SCAN's. A metal counts as bonded to O and to H within 2.65 and 2.45 Å for In and 2.55 and 2.3 Å for Ti. A bond to O is broken or made if it passes that by 0.15 Å on both sides. Coordinates are in Å from the O, the vacant site, the H or the middle of two H.", "film's_making": "The film is modelled by 6 cubic and periodic cells of 155 atoms, with no surface and no hydrogen of their own. They're fully oxidised (In at +3, Ti at +4), so no cation dopes them, and they have no carriers. A learned potential cooled each from a melt, at 30 K/ps from 1,900 to 700 K, at no pressure. Its cations began mixed at random, and cells so small can't show whether they would separate. 1 more of this film's cells was dropped for beginning to crystallise. r²SCAN relaxed the cells to zero pressure, though a cube keeps a shear stress, mostly of 1 to 2 GPa, and aged them: it put a vacancy (neutral, and +2) or a proton at each O, or a hydride beside each metal atom, relaxed, undid that and relaxed again, and kept forms that were over 0.04 eV lower with no O–O or metal–metal bond. A wider search can still find lower ones. A sputtered or ALD film isn't made so, and its structure may differ.", "known_errors": "A random sample of defects was repeated, across some tens of amorphous oxides of In or Sn with various other cations. At the same structures, 55 r²SCAN barriers differed in VASP by 0.04 eV (root mean square; 5% of their mean). Against the RPA at the same structures, 227 barriers differed by 14% of their mean in r²SCAN, 8% in HSE06, 7% in DD-PBE0 and 18% in HISS (root mean squares). On average r²SCAN's were 7% lower, and HISS's 7% higher. The following tests are of the same methods in amorphous In–Ga–Zn oxides, and not in this film. At 34 sites r²SCAN's search was repeated with twice the effort and another seed. Of their 50 lowest barriers, 37 stayed within 0.05 eV. The rest moved by a median of 24%, and three several-fold, mostly as the defect began in another form. At the full cutoff and with opposite finite differences, 12 hops' r²SCAN prefactors moved by 0.08 of a decade (root mean square; 20%), but the harmonic approximation itself wasn't tested. Converged again in cells eight times as large, in r²SCAN at the lower cutoff, 61 barriers moved by 0.10 eV (root mean square; 12% of their mean), and most where the defect rearranges the film widely. Nine more had saddles whose filled level lay over r²SCAN's conduction edge or within 0.3 eV of it, and at least four of those ionised. Even with their electrons kept at the defect, the nine fell by 25% on average (17% in HSE06 at those structures), and two by over 75%. ", "lab_check": "Nothing that this method gives for defects in this film has been checked against measurements. Against six measured amorphous oxides with Sn or Mg, HSE06's gaps were on average 31% too narrow, and HISS's and DD-PBE0's 12 and 15% off (root mean squares). What follows is of the same method in oxides of In, Ga and Zn alone. We found no measured barrier or rate that is known to be this defect's, so these values are unchecked. Models of films' anneals and transistors' drift that were built on like calculations have missed their tests against measurements.", "cell": {"atoms": "In50 Ti10 O95", "side_Å": 12.73, "film's_density_g/cm³": 6.37}, "site": "cell 2, site 119 (In3), an O that was chosen at random, apart from its cell's others", "charges": [{"charge": "+2", "start": {"vacant_O_site_in_the_perfect_film,_which_isn't_the_chosen_one": {"its_metals_(and_how_many_O_each_has)": "Ti at 1.84 Å (6 O), In at 2.13 Å (5 O), In at 2.37 Å (7 O), In at 2.47 Å (6 O)", "Bader_charge_e": -1.24, "electron's_potential_energy_over_the_mean_at_O_eV": 0.3}}, "search": "20 relaxations at neighbouring places, 35 NEBs and 33 saddles", "hops": [{"hop": "the vacancy moves", "saddles_on_the_way": 2, "film's_change": {"furthest_move": "O by 1.72 Å", "move_over_0.5_Å": "5 O, 2 In and 1 Ti", "bonds_broken": "5 In–O", "bonds_made": "2 In–O and 1 Ti–O"}, "saddle": {"its_unstable_mode_moves_most": "O", "moving_O's_metals": "Ti at 1.76 Å (5 O), In at 2.11 Å (5 O)", "atoms_within_3.5_Å_of_the_moving_O_xyz": "O 0.00 0.00 0.00; Ti -0.83 1.45 0.54; In 1.57 -1.23 -0.69; O -0.85 2.21 -1.18; O -2.54 0.82 0.47; O 0.35 -1.73 2.14; O 0.04 -2.65 -0.96; O -0.12 1.63 2.33; Ti -2.83 -0.66 -0.75; O 3.15 0.17 -0.23; In -1.00 -2.86 0.99; O 1.44 -1.14 -2.75; O -2.83 -1.83 0.67; In -0.23 -0.19 3.45; In 2.88 -0.07 1.93", "imaginary_wavenumber_cm⁻¹": 78}, "end": {"metals_about_the_emptied_site": "In2Ti"}, "end_over_the_start_eV": {"r²SCAN": 0.46, "HSE06": 0.33, "DD-PBE0": 0.34, "HISS": 0.24}, "barrier_eV": {"r²SCAN": 0.78, "HSE06": 0.63, "DD-PBE0": 0.65, "HISS": 0.56, "HSE06, relaxed": 0.63}, "barrier's_range_across_methods": {"eV": 0.22, "percent_of_their_mean": 34}, "zero-point_change_eV": 0.04, "other_saddles_that_slow_it": [{"over_r²SCAN's_highest_eV": {"r²SCAN": -0.07, "HSE06": -0.01, "DD-PBE0": -0.01, "HISS": 0.03}, "imaginary_wavenumber_cm⁻¹": 85, "zero-point_change_eV": 0.0, "prefactor_THz": {"100 °C": 8.5, "250 °C": 9.1, "400 °C": 9.3}}], "rates": {"100 °C": {"prefactor_THz": 2.1, "log10_of_the_rate_per_second": {"r²SCAN": 1.8, "HSE06": 3.7, "DD-PBE0": 3.5, "HISS": 4.6, "HSE06, relaxed": 3.7}, "range_in_decades": 2.8}, "250 °C": {"prefactor_THz": 2.7, "log10_of_the_rate_per_second": {"r²SCAN": 4.9, "HSE06": 6.2, "DD-PBE0": 6.1, "HISS": 6.9, "HSE06, relaxed": 6.2}, "range_in_decades": 1.9}, "400 °C": {"prefactor_THz": 3.1, "log10_of_the_rate_per_second": {"r²SCAN": 6.6, "HSE06": 7.6, "DD-PBE0": 7.5, "HISS": 8.1, "HSE06, relaxed": 7.6}, "range_in_decades": 1.5}}, "notes": ["At the end, relaxing in HSE06 led to another structure, with a move of 0.6 Å, so that has no value.", "Its rates count the other saddle given too, while the barrier and the prefactor beside them are those of r²SCAN's highest alone. A height over it is from single points at both saddles, as the search left them, with spin tested only at a narrow gap. Relaxed HSE06 takes HSE06's."]}, {"hop": "the vacancy moves", "saddles_on_the_way": 2, "film's_change": {"furthest_move": "O by 2.03 Å", "move_over_0.5_Å": "4 O and 2 In", "bonds_broken": "6 In–O", "bonds_made": "5 In–O"}, "saddle": {"its_unstable_mode_moves_most": "O", "moving_O's_metals": "Ti at 1.74 Å (5 O), In at 2.08 Å (6 O)", "atoms_within_3.5_Å_of_the_moving_O_xyz": "O 0.00 0.00 0.00; Ti -1.10 0.58 1.22; In 1.33 -1.12 -1.13; O 0.36 0.73 -2.31; O -1.73 1.79 -0.36; O -1.39 -1.17 1.87; O 1.73 -1.66 1.03; In -1.71 0.29 -2.02; In 0.36 2.45 -1.12; O -0.31 1.22 2.80; O 0.71 2.94 0.88; O 3.06 -0.06 -0.79; O 0.35 -2.99 -1.20; In -1.53 -2.88 -0.05; O -2.53 -1.53 -1.51; In 0.49 -1.87 2.87; In 3.24 -0.21 1.26", "imaginary_wavenumber_cm⁻¹": 142}, "end": {"metals_about_the_emptied_site": "In3Ti"}, "end_over_the_start_eV": {"r²SCAN": 1.05, "HSE06": 1.03, "DD-PBE0": 1.03, "HISS": 1.09, "HSE06, relaxed": 1.01}, "barrier_eV": {"r²SCAN": 1.44, "HSE06": 1.37, "DD-PBE0": 1.38, "HISS": 1.39}, "barrier's_range_across_methods": {"eV": 0.07, "percent_of_their_mean": 5}, "zero-point_change_eV": -0.01, "rates": {"100 °C": {"prefactor_THz": 78.0, "log10_of_the_rate_per_second": {"r²SCAN": -5.6, "HSE06": -4.7, "DD-PBE0": -4.7, "HISS": -4.9}, "range_in_decades": 0.9}, "250 °C": {"prefactor_THz": 85.0, "log10_of_the_rate_per_second": {"r²SCAN": 0.0, "HSE06": 0.7, "DD-PBE0": 0.7, "HISS": 0.5}, "range_in_decades": 0.7}, "400 °C": {"prefactor_THz": 89.0, "log10_of_the_rate_per_second": {"r²SCAN": 3.2, "HSE06": 3.7, "DD-PBE0": 3.6, "HISS": 3.5}, "range_in_decades": 0.5}}, "notes": ["At the saddle, relaxing in HSE06 led to another structure, with a move of 0.6 Å, so that has no value."]}, {"hop": "the vacancy moves", "saddles_on_the_way": 4, "at_the_highest": "a rearrangement on the way", "film's_change": {"furthest_move": "O by 2.34 Å", "move_over_0.5_Å": "9 O, 3 In and 1 Ti", "bonds_broken": "15 In–O and 1 Ti–O", "bonds_made": "10 In–O and 1 Ti–O"}, "saddle": {"its_unstable_mode_moves_most": "In", "moving_O's_metals": "In at 2.02 Å (4 O), In at 2.10 Å (6 O), In at 2.25 Å (6 O)", "atoms_within_3.5_Å_of_the_moving_O_xyz": "O 0.00 0.00 0.00; In -0.18 -1.70 1.08; In 0.92 1.52 1.12; In -0.31 -0.57 -2.15; O -1.04 -2.37 -0.86; In -2.20 1.63 -0.35; O -2.25 -0.02 -1.62; O -0.98 2.66 1.08; O 1.80 2.39 -0.69; O 2.37 0.11 1.99; O 1.71 -0.92 -2.49; O -2.96 -0.13 1.30; O -0.94 -1.17 3.02; In -3.01 -1.50 -0.29", "imaginary_wavenumber_cm⁻¹": 28}, "end": {"metals_about_the_emptied_site": "In3Ti"}, "end_over_the_start_eV": {"r²SCAN": 0.22, "HSE06": 0.02, "DD-PBE0": 0.04, "HISS": -0.1, "HSE06, relaxed": 0.03}, "barrier_eV": {"r²SCAN": 1.45, "HSE06": 1.23, "DD-PBE0": 1.25, "HISS": 1.03, "HSE06, relaxed": 1.16}, "barrier's_range_across_methods": {"eV": 0.42, "percent_of_their_mean": 34}, "zero-point_change_eV": 0.07, "other_saddles_that_slow_it": [{"over_r²SCAN's_highest_eV": {"r²SCAN": -0.13, "HSE06": -0.1, "DD-PBE0": -0.1, "HISS": 0.0}, "imaginary_wavenumber_cm⁻¹": 74, "zero-point_change_eV": 0.04, "prefactor_THz": {"100 °C": 2.1, "250 °C": 2.7, "400 °C": 3.0}}], "rates": {"100 °C": {"prefactor_THz": 1.1, "log10_of_the_rate_per_second": {"r²SCAN": -7.6, "HSE06": -4.5, "DD-PBE0": -4.9, "HISS": -2.1, "HSE06, relaxed": -3.6}, "range_in_decades": 5.5}, "250 °C": {"prefactor_THz": 1.5, "log10_of_the_rate_per_second": {"r²SCAN": -1.8, "HSE06": 0.3, "DD-PBE0": 0.1, "HISS": 2.0, "HSE06, relaxed": 1.0}, "range_in_decades": 3.9}, "400 °C": {"prefactor_THz": 1.8, "log10_of_the_rate_per_second": {"r²SCAN": 1.3, "HSE06": 3.0, "DD-PBE0": 2.9, "HISS": 4.3, "HSE06, relaxed": 3.5}, "range_in_decades": 3.0}}, "notes": ["Its rates count the other saddle given too, while the barrier and the prefactor beside them are those of r²SCAN's highest alone. A height over it is from single points at both saddles, as the search left them, with spin tested only at a narrow gap. Relaxed HSE06 takes HSE06's."]}]}, {"charge": "0", "start": {"vacant_O_site_in_the_perfect_film": {"its_metals_(and_how_many_O_each_has)": "In at 2.06 Å (6 O), In at 2.07 Å (6 O), In at 2.08 Å (5 O)", "Bader_charge_e": -1.27, "electron's_potential_energy_over_the_mean_at_O_eV": -0.11}, "trapped_electrons": {"of_the_highest_filled_level": "In with 4 O has 16% (and gains 0.53 e), In with 5 O has 15% (and gains 0.54 e)", "closest_of_those_metals": "In–In at 2.82 Å, against 3.38 in the perfect film"}}, "search": "12 relaxations at neighbouring places, 18 NEBs and 19 saddles", "ionising": "It can give electrons to the conduction band. In r²SCAN the lowest such way found has its top 1.46 eV over the start. That is only an upper bound, and has no rate, since the band lies well over its true edge at this k-point.", "hops": [{"hop": "the vacancy moves", "saddles_on_the_way": 2, "film's_change": {"furthest_move": "O by 3.09 Å", "move_over_0.5_Å": "6 O and 1 In", "bonds_broken": "7 In–O and 2 Ti–O", "bonds_made": "4 In–O"}, "saddle": {"its_unstable_mode_moves_most": "O", "moving_O's_metals": "In at 2.11 Å (5 O), In at 2.17 Å (4 O), In at 2.22 Å (4 O), In at 2.54 Å (7 O)", "atoms_within_3.5_Å_of_the_moving_O_xyz": "O 0.00 0.00 0.00; In -1.83 0.27 1.03; In -0.32 -2.07 -0.58; In -0.34 1.21 -1.83; In 2.04 1.50 0.15; O -1.64 2.27 0.50; O 1.78 0.98 -2.00; O 0.90 -1.71 -2.26; O 2.99 -0.67 -0.46; O -0.94 0.93 2.89; O -2.15 -1.73 1.65; O 0.91 -3.08 0.64", "imaginary_wavenumber_cm⁻¹": 90}, "end": {"trapped_electrons": {"of_the_highest_filled_level": "In with 5 O has 31% (and gains 0.90 e)"}, "metals_about_the_emptied_site": "In4"}, "end_over_the_start_eV": {"r²SCAN": 0.16, "HSE06": 0.08, "DD-PBE0": 0.09, "HISS": 0.01}, "barrier_eV": {"r²SCAN": 1.06, "HSE06": 1.21, "DD-PBE0": 1.26, "HISS": 1.54, "HSE06, relaxed": 1.26}, "barrier's_range_across_methods": {"eV": 0.48, "percent_of_their_mean": 38}, "zero-point_change_eV": -0.05, "rates": {"100 °C": {"prefactor_THz": 590.0, "log10_of_the_rate_per_second": {"DD-PBE0": -2.3}}, "250 °C": {"prefactor_THz": 530.0, "log10_of_the_rate_per_second": {"DD-PBE0": 2.6}}, "400 °C": {"prefactor_THz": 510.0, "log10_of_the_rate_per_second": {"DD-PBE0": 5.2}}}, "notes": ["At the saddle, in r²SCAN, HSE06, HISS and relaxed HSE06, the highest filled level lies over the conduction edge or within 0.3 eV of it, so in a larger cell the band may take its electrons.", "At the end, relaxing in HSE06 led to another structure, with a move of 0.6 Å, so that has no value."]}, {"hop": "the vacancy moves", "saddles_on_the_way": 2, "film's_change": {"furthest_move": "O by 3.05 Å", "move_over_0.5_Å": "2 O and 3 In", "bonds_broken": "4 In–O and 2 Ti–O", "bonds_made": "6 In–O"}, "saddle": {"its_unstable_mode_moves_most": "O", "moving_O's_metals": "In at 2.02 Å (4 O), In at 2.09 Å (4 O), In at 2.29 Å (5 O)", "atoms_within_3.5_Å_of_the_moving_O_xyz": "O 0.00 0.00 0.00; In -1.02 0.07 -1.74; In 0.36 -1.16 1.70; In 0.30 2.19 0.59; O 2.28 -1.14 0.44; O -0.97 2.07 -1.27; Ti 1.62 -1.82 -1.38; O 0.70 -0.76 -2.72; O 2.43 2.01 0.71; O 0.96 -3.13 -0.15; O -1.11 -2.61 1.69; Ti 3.47 0.12 0.21; O 3.02 0.83 -1.54", "imaginary_wavenumber_cm⁻¹": 125}, "end": {"trapped_electrons": {"of_the_highest_filled_level": "In with 3 O has 33% (and gains 0.91 e)"}, "metals_about_the_emptied_site": "In3Ti"}, "end_over_the_start_eV": {"r²SCAN": 0.01, "HSE06": 0.07, "DD-PBE0": 0.07, "HISS": 0.16, "HSE06, relaxed": 0.1}, "barrier_eV": {"r²SCAN": 1.47, "HSE06": 1.59, "DD-PBE0": 1.58, "HISS": 1.77, "HSE06, relaxed": 1.62}, "barrier's_range_across_methods": {"eV": 0.3, "percent_of_their_mean": 19}, "zero-point_change_eV": -0.05, "rates": {"100 °C": {"prefactor_THz": 130.0, "log10_of_the_rate_per_second": {"r²SCAN": -5.8, "HSE06": -7.3, "DD-PBE0": -7.2, "HISS": -9.8, "HSE06, relaxed": -7.7}, "range_in_decades": 4.1}, "250 °C": {"prefactor_THz": 120.0, "log10_of_the_rate_per_second": {"r²SCAN": -0.1, "HSE06": -1.2, "DD-PBE0": -1.1, "HISS": -3.0, "HSE06, relaxed": -1.5}, "range_in_decades": 2.9}, "400 °C": {"prefactor_THz": 110.0, "log10_of_the_rate_per_second": {"r²SCAN": 3.0, "HSE06": 2.2, "DD-PBE0": 2.2, "HISS": 0.8, "HSE06, relaxed": 1.9}, "range_in_decades": 2.3}}}], "notes": ["The search went on past any minimum in which its electrons stayed on the same two metals, or in the same lone pair of a Sn, Sb or Ge, and counted that as its own site."]}], "note_on_the_runs": "A run of rough relaxations has up to four, with the time of all and the steps of the longest.", "run_times": ["rough r²SCAN relaxations of a search, in our DFT code, 9 runs (154 atoms): 280 to 1,472 s each on 4 vCPUs (AMD EPYC, Intel Xeon).", "rough r²SCAN bands, with their saddles and descents, in our DFT code, 53 runs (154 atoms): 146 to 4,479 s each on 4 vCPUs (AMD EPYC, Intel Xeon).", "r²SCAN saddle search and single point, in our DFT code, 6 runs (154 atoms): 214 to 842 s each on 8 vCPUs (AMD EPYC, Intel Xeon).", "single points in HSE06, DD-PBE0, HISS, with the search for lower states, in our DFT code, 10 runs (154 atoms): 43 to 176 s each on one H100.", "HSE06 saddle search and single point, in our DFT code, 5 runs (154 atoms): 29 to 63 s each on one H100.", "r²SCAN relaxation and single point, in our DFT code, 5 runs (154 atoms): 240 to 569 s each on 8 vCPUs (AMD EPYC, Intel Xeon).", "HSE06 relaxation and single point, in our DFT code, 5 runs (154 atoms): 22 to 29 s each on one H100.", "the whole cell's rough r²SCAN force constants, by finite differences, in our DFT code, 9 runs (154 atoms): 149 to 172 s each on one H100.", "single points in r²SCAN, HSE06, DD-PBE0, HISS, with the search for lower states, in our DFT code, 4 runs (154 atoms): 43 to 47 s each on one H100."]}